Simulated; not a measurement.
{"property": "binding of a point defect to a dislocation", "host": "Al", "host_structure": "fcc", "dislocation": "1/2⟨110⟩ 60° dislocation", "burgers_vector": "1/2⟨110⟩, 2.84 Å long", "line": "⟨110⟩", "glide_plane": "{111}", "defect": "Hf in place of Al", "series": ["Substitutes for Al, and its vacancy, at the 1/2⟨110⟩ 60° dislocation in Al, by defect", "Hf in place of Al at the dislocations of Al, by dislocation", "Substitutional Hf at the 1/2⟨110⟩ 60° dislocation in fcc elements, by host"], "definition": "The defect's energy in the perfect crystal less that at its best place found at the core, each over the same cell without it, so that a positive value means attraction. The defect is defined by the atoms added and removed, and may take any shape.", "cell": "A periodic cell of 630 atoms, 8.5 Å long along the line, has two straight dislocations of opposite sign. Each lies 24 Å from the nearest other, and the cell was strained to cancel its mean normal stresses across the line, which leaves shear stresses of up to 0.4 GPa. Like dislocations repeat every 43 Å on a glide plane, which makes a split or spread core narrower than a lone one. One dislocation takes the defect.", "method": "Plane-wave PAW DFT in our DFT code, at 0 K, with no vibrations or spin–orbit coupling. Every run has a cutoff of 330 eV (the middle of its fade, and below the program's default for many elements) and Gaussian smearing of 0.25 eV. PBEsol relaxed the structures, at its own lattice. The values in r²SCAN and RPBE are single points on those, scaled to each one's own volume. Each supercell's energy follows our DFT code's search for lower electronic states, magnetic ones included. The reference is a perfect supercell of 243 atoms with the same length along the line. Forces are under 0.02 eV/Å, with the atoms over 11 Å across the line from the defect held, on a 1×1×2 k-mesh that is shifted by a quarter step. Half-shifted meshes of 2×2×7 and 3×3×7 in the two cells, run from the same moments with no new search, change PBEsol's binding by -0.01 eV, which is added to each method's value. They also decide between places within 0.08 eV.", "search": "At the core the learned potential PET-MAD made 39 relaxations, from unlike sites and from random leaps. DFT relaxed 6 structures: the lowest of those and some sites picked for their strain or bonding. The perfect crystal was searched likewise, with 1 in DFT.", "known_errors": "This kind of calculation narrowly missed its check against measurements. r²SCAN gave 9 of 13 bindings within a factor of 1.5 (median error 18%), while H in Al, N in Fe, O in Ta and Ag in Al were 36 to 70% too weak. Differences between like cases had 13 of 16 signs right, but a median error of 53%, where 50% was allowed. That covers only the hosts Al, Fe, Ni, Cu, Ag, Ta and W. In a test with embedded-atom potentials, this cell bound a vacancy 15% more strongly in Al and 26% more strongly in Cu than a cell over twice as wide. In 5 DFT repeats, a line at least half as long again changed the binding by 0.015 eV (3%) on average. In 11 random cases, a search twice as wide and from another seed changed none by over 0.03 eV (3%). On nine bindings in Al, Cu, Mo and W, eight of them in smaller cells, r²SCAN in VASP differed by 0.012 eV (2%) on average, and by at most 0.035 eV (9%). On 27 in Al, Nb and Ta it differed by 0.029 eV (4%) on average, and most for Fe, whose moments differed too: by 0.12 eV (14%) in Ta, and by 0.23 eV in Nb, where our DFT code found no binding. In 58 tests of r²SCAN, PBEsol and RPBE on small cells, these settings gave forces within 0.5% of those at 600 eV with the default cores.", "binding_energy_eV": {"PBEsol": 0.14, "r²SCAN": 0.27, "RPBE": 0.15}, "agreement": "All find attraction. They span 0.13 eV, or 70% of their mean size.", "by_place": {"about": "PBEsol's binding at each unlike place that it relaxed, on the relaxations' mesh, plus the finer meshes' change of the best place's binding. So the other rows can be 0.1 eV off.", "columns": ["x from the core's middle (Å)", "y", "the clean site's volume (% over the crystal's)", "nearest atoms", "binding (eV)"], "rows": [[-2.5, 1.3, 8.2, "13 Al at 2.78–3.17 Å", 0.14], [1.8, 3.6, 4.2, "12 Al at 2.82–3.03 Å", 0.13], [0.1, 1.2, 7.1, "13 Al at 2.78–3.41 Å", 0.11], [6.2, -12.6, -0.1, "12 Al at 2.84–2.86 Å", 0.01, "between the dislocations"], [-1.9, -3.3, -2.6, "12 Al at 2.78–2.89 Å", -0.1], [-2.7, -0.9, -2.3, "12 Al at 2.77–3.20 Å", -0.1]]}, "structures_in_PBEsol": {"about": "Of the main states. Atoms are given in Å from the guest, with z along the line, and at the core y normal to {111}. The crystal's nearest neighbours are 2.84 Å apart. A Löwdin charge depends on its basis, and suits only a comparison of the two places.", "clean_core": {"atoms_unlike_the_crystal's_by_common_neighbour_analysis_in_2.84_ang_of_line": {"hcp": 4, "other": 4}}, "at_the_core": {"ang_from_the_core's_middle": 2.8, "side": "away from the extra half-plane (stretched)", "clean_site's_Voronoi_volume_percent_over_the_crystal's": 8.2, "nearest_atoms": "13 Al at 2.78–3.17 Å", "ang_off_its_site": 0.11, "host_atoms_that_moved_over_0.3_bonds": 0, "Lowdin_charge_e": 0.08, "moment_added_to_the_cell_muB": 0.0, "atoms": ["Hf 0.00 0.00 0.00", "Al -0.13 -2.38 1.43", "Al -0.12 -2.36 -1.58", "Al 0.01 0.09 -2.86", "Al -0.86 2.40 -1.32", "Al 0.03 0.09 2.87", "Al 1.72 2.37 0.15", "Al -0.84 2.38 1.52", "Al -2.64 0.21 -1.42", "Al 2.65 0.11 -1.42", "Al -2.64 0.20 1.45", "Al 2.63 0.11 1.48", "Al 2.13 -2.23 -0.10", "Al -2.35 -2.13 -0.05", "Al 1.75 2.38 -2.69", "Al 2.21 -2.30 2.76", "Al 1.76 2.39 3.02"]}, "in_the_perfect_crystal": {"nearest_atoms": "12 Al at 2.85–2.86 Å", "ang_off_its_site": 0.0, "host_atoms_that_moved_over_0.3_bonds": 0, "Lowdin_charge_e": -0.04, "moment_added_to_the_cell_muB": 0.0, "atoms": ["Hf 0.00 0.00 0.00", "Al 0.00 0.00 2.85", "Al 0.00 0.00 -2.85", "Al -0.82 2.33 1.43", "Al 0.82 -2.33 -1.44", "Al 1.65 2.33 0.00", "Al -1.65 -2.33 0.00", "Al 0.82 -2.33 1.44", "Al -0.82 2.33 -1.44", "Al 2.47 0.00 -1.43", "Al -2.47 0.00 1.43", "Al 2.47 0.01 1.43", "Al -2.47 -0.01 -1.43", "Al -3.30 2.33 0.00", "Al 3.30 -2.33 0.00", "Al -1.66 -2.34 2.85", "Al 1.66 2.34 -2.85", "Al 1.66 2.35 2.85", "Al -1.66 -2.34 -2.85"]}}, "run_times": ["PBEsol relaxation of the host alone in the dipole's cell, with a search for lower electronic states, in our DFT code (630 atoms): 513 s on 32 vCPUs (AMD EPYC).", "a search of a defect's sites and shapes, with the learned potential PET-MAD, 2 runs (243 to 630 atoms): 108 to 159 s each on 16 vCPUs (AMD EPYC).", "PBEsol relaxation of the defect in the dipole's cell, with a search for lower electronic states, in our DFT code, 6 runs (630 atoms): 38 to 61 s each on one H100.", "PBEsol single point of the host alone in the dipole's cell, on a finer mesh, in our DFT code (630 atoms): 22 s on one H100.", "PBEsol single point of the defect in the dipole's cell, on a finer mesh, in our DFT code, 3 runs (630 atoms): 27 to 28 s each on one H100.", "r²SCAN single point of the defect in the dipole's cell, with a search for lower electronic states, in our DFT code (630 atoms): 46 s on one H100.", "r²SCAN single point of the host alone in the dipole's cell, with a search for lower electronic states, in our DFT code (630 atoms): 591 s on 32 vCPUs (AMD EPYC).", "RPBE single point of the defect in the dipole's cell, with a search for lower electronic states, in our DFT code (630 atoms): 36 s on one H100.", "RPBE single point of the host alone in the dipole's cell, with a search for lower electronic states, in our DFT code (630 atoms): 409 s on 32 vCPUs (AMD EPYC).", "PBEsol relaxation of the host alone in the perfect supercell, with a search for lower electronic states, in our DFT code (243 atoms): 136 s on 8 vCPUs (AMD EPYC).", "PBEsol relaxation of the defect in the perfect supercell, with a search for lower electronic states, in our DFT code (243 atoms): 18 s on one H100.", "PBEsol single point of the host alone in the perfect supercell, on a finer mesh, in our DFT code (243 atoms): 67 s on 32 vCPUs (AMD EPYC).", "PBEsol single point of the defect in the perfect supercell, on a finer mesh, in our DFT code (243 atoms): 12 s on one H100.", "r²SCAN single point of the defect in the perfect supercell, with a search for lower electronic states, in our DFT code (243 atoms): 16 s on one H100.", "r²SCAN single point of the host alone in the perfect supercell, with a search for lower electronic states, in our DFT code (243 atoms): 176 s on 8 vCPUs (AMD EPYC).", "RPBE single point of the defect in the perfect supercell, with a search for lower electronic states, in our DFT code (243 atoms): 10 s on one H100.", "RPBE single point of the host alone in the perfect supercell, with a search for lower electronic states, in our DFT code (243 atoms): 156 s on 8 vCPUs (AMD EPYC)."]}